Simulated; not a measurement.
{"property": "local vibrational modes of a defect", "host": "α-quartz SiO₂", "formula": "SiO2", "defect": "Al on a site of Si paired with an interstitial F", "symbol": "Al_Si–F_i", "charge": "-1", "space_group_of_the_host": "P3_221", "series": ["Local modes of Al on a site of Si paired with another defect, in α-quartz SiO₂", "Local modes of Al_Si–F_i in α-quartz SiO₂, by charge", "Local modes of Al_Si–F_i(-1) across hosts"], "method": "Every value is calculated by DFT, and not measured, in the plane-wave PAW program VASP 6.6.1, and is in the meta-GGA r²SCAN unless it's under another method's name. The cell has 72 sites, on the lattice of r²SCAN in our DFT code, with one mean-value k-point, a cutoff of 500 eV and the PAW files Al, F_GW_new, O_GW_new and Si. Its charge has a uniform background, and its forces no correction for that. Each run began with a rough one in PBEsol, from neutral atoms, whose mismatch in charge can set off a BRMIX warning there. The form and spin that it starts from were the lowest at this charge in HSE06, in a search of many sites, shapes and spins in our DFT code, on an earlier build, in which this charge is stable for some Fermi levels. That leaves out states whose carrier spreads into the host's bands. Such a search misses a lower form in about 4% of cases. r²SCAN relaxed that start, and moved each light atom (Al#1 and F#2) by ±0.02 Å along three axes. The other force constants began as the perfect supercell's in r²SCAN, with guessed springs for new bonds. Those that a local mode needs were then calculated, by further moves along it, until at least 95% of it lay along calculated moves. That analysis is by our own code. To compare methods, the screened hybrid HSE06 and the GGAs PBEsol and RPBE were each set to relax the defect in that cell, and to move one light atom there along its stiffest axis. All keep that one lattice. Each method's own would change its values. There is no dispersion term, spin–orbit coupling, temperature or zero-point expansion of the lattice.", "lab_check": "For modes of heavier atoms, r²SCAN passed a check against 45 measured lines in semiconductors, with none in an oxide. It found no mode for one. Its harmonic values of the rest were 2.0% off on average and 9% at worst, and its changes between defects in one host were 8% off, with the right sign in 269 of the 270 that were over 3%. HSE06 was about 2% off, and PBEsol and RPBE 3 to 4% too low. Over both H and heavier atoms, 45 isotope shifts were 4.6% off. Most of the measured lines were read in abstracts, reviews and tables, and no mode in a gap of the host's bands was among them.", "known_error": "In 95 defects in oxides, nitrides and other crystals with wide gaps, a cell of about twice this size changed local modes by 0.5% on average and 2.6% at most, but for one that relaxed otherwise. A 2×2×2 k-mesh changed those of about 120 defects by 0.2% on average and 3% at most. Harder PAW files at 950 eV changed 115 defects' modes by 0.5% on average and 7% at most. Moving every atom changed three defects' by at most 0.2%. A mode near a band's edge can count as local in one cell and not in another, and one can be missed if it's weakly localised, above all in a gap, or if it lies mostly on a displaced neighbour. Under 1,000 cm⁻¹ HSE06's values, which come from its forces, are now and then rough. ", "definitions": "A local mode here lies outside the perfect crystal's phonon bands (over 1% above their top, or in a gap and 2.5% clear of them), and has at least 30% of its kinetic energy on the light atoms and their neighbours. The defect's other atoms may have modes of their own, which are given apart, and only where they were calculated and lie over 2% above the bands. The point group is that of the atoms within about 3 Å of the defect, to 0.05 Å. Modes that it makes degenerate are given as one, at their mean, since the cell's shape and its k-points can split them, and can lower the point group too. Wavenumbers are harmonic unless they're called anharmonic, and are for each element's commonest isotope. Whether a mode shows in infrared absorption or Raman scattering isn't calculated. A light atom's force constants and own wavenumbers are with every other atom held, along its three principal axes, and aren't lines of a spectrum. Its quartiles are those of the wavenumbers among which its kinetic energy along that axis is shared once all atoms move. Inside the host's bands these are rough, since they rest mostly on the perfect crystal's force constants, and are no sharp lines. A small v is a vacancy.", "structure_in_r²SCAN": {"shape": "One Al lies on a 4-fold site of Si, with 4 O at 1.71 to 1.83 Å. One F lies between the sites, with 1 Si at 1.76 Å and 1 O at 2.00 Å. Those two atoms are 2.64 Å apart.", "point_group": "C1", "atoms_Å": {"Al#1": "0.000 0.000 0.000", "F#2": "2.332 -1.171 0.372", "O#3": "-0.859 -1.345 -0.609", "O#4": "-0.979 1.245 0.661", "O#5": "1.070 0.613 -1.195", "Si#6": "1.684 -2.041 1.763", "O#7": "0.797 -0.614 1.529"}, "largest_force_left_eV/Å": 0.006}, "electrons_in_r²SCAN": {"net_spin_μB": 1, "moments_in_the_atoms'_spheres_μB": {"F#2": 0.26, "O#7": 0.61}, "least_gap_within_one_spin_at_the_k_point_eV": 1.69, "energies_of_other_net_spins_above_it_unrelaxed_eV": {"3 μB": 7.01}}, "top_of_the_host's_phonon_bands_in_r²SCAN": "1226 cm⁻¹, from the force constants of a perfect cell of 144 sites. Those lack the long-range field of the longest longitudinal optical waves, which may lie higher, or in a gap. Without that field a gap among the optical bands can also close, and a mode in it then isn't listed.", "local_modes": "In r²SCAN none was found about Al#1 and F#2, whose motion is shared among the host's own modes, or only weakly localised.", "light_atoms_in_r²SCAN": [{"atom": "Al#1", "neighbours_Å": {"O#3": 1.708, "O#4": 1.716, "O#5": 1.716, "O#7": 1.83}, "principal_axes": [{"axis": "0.09 0.91 0.41", "force_constant_eV/Å²": 37.6, "own_wavenumber_cm⁻¹": 616, "quartiles_cm⁻¹": [290, 610, 740]}, {"axis": "0.70 0.24 -0.67", "force_constant_eV/Å²": 32.9, "own_wavenumber_cm⁻¹": 576, "quartiles_cm⁻¹": [240, 540, 710]}, {"axis": "0.71 -0.35 0.61", "force_constant_eV/Å²": 19.8, "own_wavenumber_cm⁻¹": 447, "quartiles_cm⁻¹": [210, 350, 580]}]}, {"atom": "F#2", "neighbours_Å": {"Si#6": 1.764, "O#7": 2.002}, "angle_between_them_°": 53, "principal_axes": [{"axis": "-0.61 -0.22 0.76", "force_constant_eV/Å²": 17.3, "own_wavenumber_cm⁻¹": 497, "quartiles_cm⁻¹": [360, 500, 580]}, {"axis": "-0.48 0.87 -0.14", "force_constant_eV/Å²": 7.74, "own_wavenumber_cm⁻¹": 333, "quartiles_cm⁻¹": [170, 260, 440]}, {"axis": "-0.63 -0.45 -0.63", "force_constant_eV/Å²": 3.57, "own_wavenumber_cm⁻¹": 226, "quartiles_cm⁻¹": [90, 160, 260]}]}], "own_wavenumber_of_Al#1_along_its_stiffest_axis": {"by_method_cm⁻¹": {"r²SCAN": 616, "HSE06": 619, "PBEsol": 591, "RPBE": 588}, "methods'_range_as_%_of_their_mean": 5.1}, "bonds_by_method_Å": {"mean from Al#1 to O#3, O#4 and O#5": {"r²SCAN": 1.714, "HSE06": 1.709, "PBEsol": 1.724, "RPBE": 1.73}, "F#2–Si#6": {"r²SCAN": 1.764, "HSE06": 1.749, "PBEsol": 1.788, "RPBE": 1.811}}, "host_crystal": {"primitive_cell_Å": ["4.9192 0.0000 0.0000", "-2.4596 4.2602 0.0000", "0.0000 0.0000 5.4160"], "supercell_matrices": {"72 sites": [[-1, -2, -1], [1, 2, -1], [2, 0, -1]]}}, "run_times": ["r²SCAN relaxation, force constants and local modes, in VASP, in the small cell (73 atoms): 8,947 s on 16 vCPUs (AMD EPYC).", "HSE06 relaxation and displacements, in VASP, in the small cell (73 atoms): 2,537 s on 32 vCPUs (AMD EPYC).", "PBEsol relaxation and displacements, in VASP, in the small cell (73 atoms): 967 s on 16 vCPUs (AMD EPYC).", "RPBE relaxation and displacements, in VASP, in the small cell (73 atoms): 1,060 s on 16 vCPUs (AMD EPYC).", "r²SCAN single point at another spin, in VASP, in the small cell (73 atoms): 343 s on 16 vCPUs (Intel Xeon)."]}